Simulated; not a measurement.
{"series": "α-In₂Se₃-type In₂S₃ (fourfold side down) on α-In₂Se₃-type In₂S₃ (fourfold side up), antiparallel", "what_changes": "the vertical field", "about": "These values are gathered from the members' own records, and the series may have further members that aren't given here. A pair of members is compared in the methods that have both. The methods disagree on it if two put it in opposite orders, each by more than any stated margin, and it's otherwise too close to tell if one is within that margin. Signs are counted likewise. A percentage is null where the mean size is within the margin. Agreement between methods doesn't show that they're right.", "quantities": [{"quantity": "the gap in the first hollow (AcBbA BcCaB), in eV", "methods_and_checks": ["Plane-wave PAW DFT in VASP, for free-standing layers with static nuclei, each in its method's own structure. Any values in HSE06 or the RPA are instead single points on the r²SCAN+rVV10 structures. Each layer's type of structure is assumed, and it may never have been made in that form. A stacking's letters are its planes' sites from the bottom, with capitals for the anions and a space between layers. A step is the electrostatic potential in the vacuum above less that below. The response to a field wasn't checked against measurements. The atoms are held."], "members": [{"member": "−2 V/nm", "r²SCAN+rVV10": 1.139, "LDA": 0.735, "HSE06": 1.584}, {"member": "−1 V/nm", "r²SCAN+rVV10": 1.267, "LDA": 0.827}, {"member": "−0.4 V/nm", "r²SCAN+rVV10": 1.339, "LDA": 0.881}, {"member": "0 V/nm", "r²SCAN+rVV10": 1.385, "LDA": 0.915, "HSE06": 1.845}, {"member": "+0.4 V/nm", "r²SCAN+rVV10": 1.362, "LDA": 0.892}, {"member": "+1 V/nm", "r²SCAN+rVV10": 1.294, "LDA": 0.841}, {"member": "+2 V/nm", "r²SCAN+rVV10": 1.173, "LDA": 0.754, "HSE06": 1.62}], "agreement": {"margin": 0.003, "all methods": {"on_each_member's_sign": {"agree": 7, "disagree": 0}, "on_each_pair's_order": {"agree": 21, "disagree": 0}}, "LDA against r²SCAN+rVV10": {"on_each_member's_sign": {"agree": 7, "disagree": 0}, "on_each_pair's_order": {"agree": 21, "disagree": 0}, "mean_difference": -0.445, "mean_absolute_difference_as_percent_of_the_mean_size": 34.8, "mean_absolute_difference_in_changes_between_members_as_percent_of_their_mean_size": 26.8}, "HSE06 against r²SCAN+rVV10": {"on_each_member's_sign": {"agree": 3, "disagree": 0}, "on_each_pair's_order": {"agree": 3, "disagree": 0}, "mean_difference": 0.451, "mean_absolute_difference_as_percent_of_the_mean_size": 36.6, "mean_absolute_difference_in_changes_between_members_as_percent_of_their_mean_size": 6.1}}}, {"quantity": "the energy of the bridge over the first hollow (AcBbA BcCaB), in meV per cell"}]}